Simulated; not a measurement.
{"material": "Fm-3m MnO(100) on F-43m InP(110)", "family": "junctions of semiconductors and insulators", "design": {"substrate": "InP", "film": "MnO", "fit": 1}, "method": "One abrupt interface between two stoichiometric slabs in vacuum, at 0 K, with the film strained to the substrate. Indices are on the axes of each space group's standard setting. Each crystal was relaxed beforehand in r²SCAN+rVV10 in VASP. The learned potential PET-MAD ranked its faces and endings, and with D3 chose the arrangement, and but for magnetic metals and some other magnets set the film's thinning and inner displacements and each slab's far face, which DFT holds as they are. r²SCAN+rVV10 in our DFT code (PAW, 480 eV, dipole correction) relaxed up to 6 Å on each side of the interface, and the same atoms of each slab alone, for up to three pairs of endings. The values are those of the pair with the highest work of separation less the cost of its two cuts, which is the potential's less what the bare slabs gain in DFT. Band edges are those of the unstrained bulk crystals in HSE06, plus any spin–orbit shift from r²SCAN in VASP, lined up by the atoms' potentials in each slab's middle, and followed to the interface along any field there.", "check_against_measurements": {"summary": "The valence offsets were compared with published measurements on 103 pairs, whatever face was measured, and the conduction offsets on 40, many of them derived from measured gaps. They were 0.91 and 0.93 eV off (root mean square). Half of the valence offsets were within 0.38 eV, but 19 missed by over 1 eV, and the worst by 3.9 eV. Sorted afterwards, those with a face that is said to be made neutral by a partly filled plane, or with a warning of a field, did no better than predicting no change, and those with a gap of over 6 eV were about 1.2 eV off. The work and the dipole are unchecked. About a fifth of the library was added after this comparison: most of its magnets, ordered alloys and semimetals, every crystal of over 24 atoms, and those with Pr, Nd or a noble gas.", "properties": {"valence offset": {"bar": "missed, with a mean error in a change of 0.92 eV, against a bar of 0.35 and 1.76 for predicting no change", "least_change_taken_as_resolved": "0.95 eV"}, "conduction offset": {"bar": "missed, with a mean error in a change of 0.70 eV, against a bar of 0.35 and 1.42 for predicting no change", "least_change_taken_as_resolved": "0.95 eV"}}}, "known_limit": "Our DFT code often warns that a k-mesh, which is shifted off Γ, lacks the crystal's symmetry. For 107 bulk crystals with that warning, the HSE06 gaps were within 0.1 eV of VASP's. Its effect on the slabs is untested.", "warnings": ["HSE06 can miss a magnet's gap by over 1 eV. It makes those of iron(III)'s and chromium(III)'s oxides too wide, and those of manganese(II)'s compounds too narrow.", "Nothing tests how far the two crystals would react in time, or whether this interface could be grown. Other faces, endings or oxygen contents can give very different values."], "caution": "Some of these results are doubtful; see the notes after them.", "substrate": {"formula": "InP", "space_group": "F-43m", "lattice_lengths_A": [5.886, 5.886, 5.886], "face": "(110)", "cells_in_the_ending": 1, "outer_planes_before_relaxing": "InP, InP at 2.1 Å", "on_the_relaxed_bare_face": "each element's outermost atom lies at a depth of 0.0 Å for P and 0.7 Å for In", "hse06_gap_eV": 1.38, "r2scan_rvv10_gap_without_spin_orbit_coupling_eV": 1.06, "spin_orbit_coupling_included": true, "bare_ionisation_energy_eV": 5.62, "bare_electron_affinity_eV": 4.24}, "film": {"formula": "MnO", "space_group": "Fm-3m", "lattice_lengths_A": [4.399, 4.399, 4.399], "face": "(100)", "cells_in_the_ending": 1, "outer_planes_before_relaxing": "Mn₂O₂, Mn₂O₂ at 2.2 Å", "on_the_relaxed_bare_face": "each element's outermost atom lies at a depth of 0.0 Å for O and 0.0 Å for Mn", "space_group_note": "The group is that without the spins. The cell was relaxed in a magnetic order of lower symmetry.", "note": "The lattice lengths are the unstrained crystal's, and the bare levels the strained film's.", "hse06_gap_eV": 3.01, "r2scan_rvv10_gap_without_spin_orbit_coupling_eV": 1.68, "spin_orbit_coupling_included": false, "bare_ionisation_energy_eV": 5.06, "bare_electron_affinity_eV": 2.05}, "fit": "4 cells of MnO(100) on 3 of InP(110), with [01-1] along [001], in 73.5 Å² and 210 atoms; the film is strained by −0.6% and −4.4% in the plane and +2.8% along its normal", "values": {"valence_offset_eV": 0.13, "conduction_offset_eV": 1.76, "work_of_separation_J_per_m2": 0.56, "shortest_distance_across_A": 2.66, "interface_dipole_eV": -0.43, "alignment": "between types I and II, as the two valence edges are nearly level"}, "standard_errors": {"valence_offset_eV": 0.2, "conduction_offset_eV": 0.2, "interface_dipole_eV": 0.2}, "definitions": {"valence_offset_eV": "The film's valence edge less the substrate's.", "conduction_offset_eV": "The film's conduction edge less the substrate's.", "work_of_separation_J_per_m2": "The energy to part the interface into two relaxed slabs, with the film still strained.", "shortest_distance_across_A": "The shortest distance between an atom of the substrate and one of the film.", "interface_dipole_eV": "How far joining raises the film's levels against the substrate's, from where a common vacuum level puts them.", "standard_errors": "Rough allowances for tied endings, a field in a slab, charge in r²SCAN's bands or a semimetal's gap on the k-mesh. They aren't statistical, and leave out the method's own error."}, "search": ["the learned potential PET-MAD, with D3's dispersion, relaxed 32 placings, and has a work of separation of 0.41 J/m² for this one", "InP ends, before relaxing and in one cell of its face, in InP, InP at 2.1 Å", "MnO ends, before relaxing and in one cell of its face, in Mn₂O₂, Mn₂O₂ at 2.2 Å", "the potential has no spin, and was given Mg in place of Mn", "in the search, magnetic MnO kept its bulk's structure throughout"], "other_endings": [], "bonding": "shortest distance across 2.66 Å (Mn–P, the film's atom first); contacts within 1.17 times their covalent radii and 0.7 Å of both atoms' shortest: Mn–P 2.7 per nm² at 2.66–2.70 Å", "magnetism": ["bulk MnO is antiferromagnetic, with 4.4 µB on Mn, which came lowest from 3 collinear starts in VASP's r²SCAN before it was relaxed, by 50 meV for each magnetic atom; longer and non-collinear orders weren't tried, and the real crystal's may differ", "in our DFT code's spheres, which differ from VASP's, its magnetic atoms nearest the interface have 4.0 to 4.1 µB on Mn, against 4.1 µB on Mn at the bare face; inside the slab they have 4.1 µB on Mn", "MnO's cells are counted as magnetic ones, and its slab's moments needn't cancel", "with spins started as in the bulk, the joined cell has 0.0 µB, and its parts 0.0"], "moments_of_the_structures_atoms_bohr_magnetons": [-0.0, -0.0, -0.0, -0.0, -0.0, -0.0, -0.0, 0.0, 0.0, -0.0, -0.0, 0.0, 0.0, -0.0, -0.0, 0.0, 0.0, -0.01, -0.0, -0.0, -0.0, 0.0, -0.0, -0.0, -0.0, -0.0, -0.0, -0.0, -0.0, -0.0, -0.0, -0.0, -0.0, 0.0, 0.0, -0.0, -0.0, -0.0, 0.0, -0.01, -0.0, 0.0, -0.0, 0.0, -0.0, -0.0, -0.0, -0.0, -0.0, -0.0, -0.0, 0.0, -0.0, -0.0, -0.0, 0.0, 0.0, -0.0, -0.0, 0.0, 0.0, -0.0, -0.0, -0.0, -0.0, 0.0, 4.09, 0.04, -4.09, -0.04, 4.09, -0.01, -4.09, 0.01, 4.09, 0.0, -4.09, -0.0, 4.09, -0.0, -4.09, 0.0, 4.09, -0.0, -4.09, 0.0, 4.09, -0.0, -4.09, 0.0, 4.09, -0.0, -4.09, 0.0, 4.09, 0.01, -4.08, -0.0, 3.99, -0.03, -4.08, 0.04, 4.09, 0.04, -4.09, -0.04, 4.09, -0.01, -4.09, 0.01, 4.09, 0.0, -4.09, -0.0, 4.09, -0.0, -4.09, 0.0, 4.09, -0.0, -4.09, 0.0, 4.09, -0.0, -4.09, 0.0, 4.09, -0.0, -4.09, 0.0, 4.07, 0.01, -4.08, -0.01, 3.97, -0.03, -4.07, 0.03, 4.09, 0.04, -4.09, -0.04, 4.09, -0.01, -4.09, 0.01, 4.09, 0.0, -4.09, -0.0, 4.09, -0.0, -4.09, 0.0, 4.09, 0.0, -4.09, -0.0, 4.09, 0.0, -4.09, 0.0, 4.09, 0.0, -4.09, 0.01, 4.06, 0.01, -4.07, 0.01, 4.03, -0.04, -4.09, 0.03, 4.09, 0.04, -4.09, -0.04, 4.09, -0.01, -4.09, 0.01, 4.09, 0.0, -4.09, -0.0, 4.09, -0.0, -4.09, 0.0, 4.09, -0.0, -4.09, -0.0, 4.09, 0.0, -4.09, 0.0, 4.09, -0.0, -4.09, 0.0, 4.07, 0.02, -4.07, 0.01, 4.05, -0.03, -4.09, 0.03], "structure": {"cell_A": [[0.0, 5.886, 0.0], [-12.486, 0.0, 0.0], [0.0, 0.0, 56.0]], "symbols": "In P In P In P In P In P In P In P In P In P In P In P In P In P In P In P In P In P In P In P In P In P In P In P In P In P In P In P In P In P In P In P In P In P Mn O Mn O Mn O Mn O Mn O Mn O Mn O Mn O Mn O Mn O Mn O Mn O Mn O Mn O Mn O Mn O Mn O Mn O Mn O Mn O Mn O Mn O Mn O Mn O Mn O Mn O Mn O Mn O Mn O Mn O Mn O Mn O Mn O Mn O Mn O Mn O Mn O Mn O Mn O Mn O Mn O Mn O Mn O Mn O Mn O Mn O Mn O Mn O Mn O Mn O Mn O Mn O Mn O Mn O Mn O Mn O Mn O Mn O Mn O Mn O Mn O Mn O Mn O Mn O Mn O Mn O Mn O Mn O Mn O Mn O Mn O Mn O", "substrate_atoms": 66, "positions_from_the_learned_potential_A": [[-8.33, 5.47, 7.6], [-6.24, 4.23, 6.94], [-6.24, 2.93, 9.16], [-8.32, 1.47, 9.26], [-8.32, 5.87, 11.35], [-6.24, 4.38, 11.29], [-6.24, 2.94, 13.4], [-8.32, 1.47, 13.4], [-8.32, 0.0, 15.48], [-6.24, 4.41, 15.48], [-6.24, 2.94, 17.56], [-8.32, 1.47, 17.56], [-8.32, 0.0, 19.64], [-6.24, 4.41, 19.64], [-6.24, 2.94, 21.72], [-8.32, 1.47, 21.72], [-8.33, 5.87, 23.77], [-6.25, 4.39, 23.83], [-6.24, 2.94, 25.93], [-8.33, 1.48, 25.87], [-8.33, 5.54, 27.57], [-6.26, 4.25, 28.13], [-4.16, 5.47, 7.6], [-2.08, 4.23, 6.94], [-2.08, 2.93, 9.16], [-4.16, 1.47, 9.26], [-4.16, 5.87, 11.35], [-2.08, 4.38, 11.29], [-2.08, 2.94, 13.4], [-4.16, 1.47, 13.4], [-4.16, 0.0, 15.48], [-2.08, 4.41, 15.48], [-2.08, 2.94, 17.56], [-4.16, 1.47, 17.56], [-4.16, 0.0, 19.64], [-2.08, 4.41, 19.64], [-2.08, 2.94, 21.72], [-4.16, 1.47, 21.72], [-4.17, 5.87, 23.77], [-2.08, 4.39, 23.83], [-2.11, 2.94, 25.94], [-4.18, 1.46, 25.88], [-4.19, 5.54, 27.61], [-2.11, 4.25, 28.13], [-0.0, 5.47, 7.6], [-10.41, 4.23, 6.94], [-10.4, 2.93, 9.16], [-12.48, 1.47, 9.26], [-12.48, 5.87, 11.35], [-10.4, 4.38, 11.29], [-10.41, 2.94, 13.4], [0.0, 1.47, 13.4], [0.0, 0.0, 15.48], [-10.41, 4.41, 15.48], [-10.41, 2.94, 17.56], [0.0, 1.47, 17.56], [0.0, 0.0, 19.64], [-10.41, 4.41, 19.64], [-10.41, 2.94, 21.72], [0.0, 1.47, 21.72], [-0.01, 5.87, 23.77], [-10.41, 4.4, 23.82], [-10.41, 2.96, 25.94], [-0.02, 1.48, 25.87], [-0.04, 5.53, 27.57], [-10.42, 4.27, 28.14], [-8.99, 0.6, 49.06], [-10.55, 2.07, 49.06], [-8.99, 3.54, 49.06], [-10.55, 5.02, 49.06], [-10.55, 2.13, 46.8], [-8.99, 3.6, 46.8], [-10.55, 5.08, 46.8], [-8.99, 0.66, 46.8], [-8.99, 3.66, 44.54], [-10.55, 5.14, 44.54], [-8.99, 0.72, 44.54], [-10.55, 2.19, 44.54], [-10.55, 5.2, 42.28], [-8.99, 0.78, 42.28], [-10.55, 2.25, 42.28], [-8.99, 3.72, 42.28], [-8.99, 0.84, 40.02], [-10.55, 2.31, 40.02], [-8.99, 3.78, 40.02], [-10.55, 5.26, 40.02], [-10.55, 2.37, 37.76], [-8.99, 3.84, 37.76], [-10.55, 5.32, 37.76], [-8.99, 0.9, 37.76], [-8.99, 3.9, 35.5], [-10.55, 5.38, 35.5], [-8.99, 0.96, 35.5], [-10.55, 2.43, 35.5], [-10.55, 5.44, 33.24], [-8.99, 1.02, 33.24], [-10.55, 2.49, 33.24], [-8.99, 3.96, 33.24], [-8.99, 1.08, 30.98], [-10.55, 2.55, 30.98], [-8.99, 4.02, 30.98], [-10.55, 5.5, 30.98], [-12.11, 0.6, 49.06], [-1.18, 2.07, 49.06], [-12.11, 3.54, 49.06], [-1.18, 5.02, 49.06], [-1.18, 2.13, 46.8], [-12.11, 3.6, 46.8], [-1.18, 5.08, 46.8], [-12.11, 0.66, 46.8], [-12.11, 3.66, 44.54], [-1.18, 5.14, 44.54], [-12.11, 0.72, 44.54], [-1.18, 2.19, 44.54], [-1.18, 5.2, 42.28], [-12.11, 0.78, 42.28], [-1.18, 2.25, 42.28], [-12.11, 3.72, 42.28], [-12.11, 0.84, 40.02], [-1.18, 2.31, 40.02], [-12.11, 3.78, 40.02], [-1.18, 5.26, 40.02], [-1.18, 2.37, 37.76], [-12.11, 3.84, 37.76], [-1.18, 5.32, 37.76], [-12.11, 0.9, 37.76], [-12.11, 3.9, 35.5], [-1.18, 5.38, 35.5], [-12.11, 0.96, 35.5], [-1.18, 2.43, 35.5], [-1.18, 5.44, 33.24], [-12.11, 1.02, 33.24], [-1.18, 2.49, 33.24], [-12.11, 3.96, 33.24], [-12.11, 1.08, 30.98], [-1.18, 2.55, 30.98], [-12.11, 4.02, 30.98], [-1.18, 5.5, 30.98], [-2.74, 0.6, 49.06], [-4.3, 2.07, 49.06], [-2.74, 3.54, 49.06], [-4.3, 5.02, 49.06], [-4.3, 2.13, 46.8], [-2.74, 3.6, 46.8], [-4.3, 5.08, 46.8], [-2.74, 0.66, 46.8], [-2.74, 3.66, 44.54], [-4.3, 5.14, 44.54], [-2.74, 0.72, 44.54], [-4.3, 2.19, 44.54], [-4.3, 5.2, 42.28], [-2.74, 0.78, 42.28], [-4.3, 2.25, 42.28], [-2.74, 3.72, 42.28], [-2.74, 0.84, 40.02], [-4.3, 2.31, 40.02], [-2.74, 3.78, 40.02], [-4.3, 5.26, 40.02], [-4.3, 2.37, 37.76], [-2.74, 3.84, 37.76], [-4.3, 5.32, 37.76], [-2.74, 0.9, 37.76], [-2.74, 3.9, 35.5], [-4.3, 5.38, 35.5], [-2.74, 0.96, 35.5], [-4.3, 2.43, 35.5], [-4.3, 5.44, 33.24], [-2.74, 1.02, 33.24], [-4.3, 2.49, 33.24], [-2.74, 3.96, 33.24], [-2.74, 1.08, 30.98], [-4.3, 2.55, 30.98], [-2.74, 4.02, 30.98], [-4.3, 5.5, 30.98], [-5.86, 0.6, 49.06], [-7.43, 2.07, 49.06], [-5.86, 3.54, 49.06], [-7.43, 5.02, 49.06], [-7.43, 2.13, 46.8], [-5.86, 3.6, 46.8], [-7.43, 5.08, 46.8], [-5.86, 0.66, 46.8], [-5.86, 3.66, 44.54], [-7.43, 5.14, 44.54], [-5.86, 0.72, 44.54], [-7.43, 2.19, 44.54], [-7.43, 5.2, 42.28], [-5.86, 0.78, 42.28], [-7.43, 2.25, 42.28], [-5.86, 3.72, 42.28], [-5.86, 0.84, 40.02], [-7.43, 2.31, 40.02], [-5.86, 3.78, 40.02], [-7.43, 5.26, 40.02], [-7.43, 2.37, 37.76], [-5.86, 3.84, 37.76], [-7.43, 5.32, 37.76], [-5.86, 0.9, 37.76], [-5.86, 3.9, 35.5], [-7.43, 5.38, 35.5], [-5.86, 0.96, 35.5], [-7.43, 2.43, 35.5], [-7.43, 5.44, 33.24], [-5.86, 1.02, 33.24], [-7.43, 2.49, 33.24], [-5.86, 3.96, 33.24], [-5.86, 1.08, 30.98], [-7.43, 2.55, 30.98], [-5.86, 4.02, 30.98], [-7.43, 5.5, 30.98]], "relaxed_positions_A": [[-8.33, 5.47, 7.6], [-6.24, 4.23, 6.94], [-6.24, 2.93, 9.16], [-8.32, 1.47, 9.26], [-8.32, 5.87, 11.35], [-6.24, 4.38, 11.29], [-6.24, 2.94, 13.4], [-8.32, 1.47, 13.4], [-8.32, 0.0, 15.48], [-6.24, 4.41, 15.48], [-6.24, 2.94, 17.56], [-8.32, 1.47, 17.56], [-8.32, 0.0, 19.64], [-6.24, 4.41, 19.64], [-6.24, 2.94, 21.72], [-8.32, 1.47, 21.72], [-8.33, 5.88, 23.81], [-6.25, 4.39, 23.83], [-6.23, 2.94, 25.97], [-8.33, 1.47, 25.92], [-8.32, 5.57, 27.71], [-6.25, 4.23, 28.18], [-4.16, 5.47, 7.6], [-2.08, 4.23, 6.94], [-2.08, 2.93, 9.16], [-4.16, 1.47, 9.26], [-4.16, 5.87, 11.35], [-2.08, 4.38, 11.29], [-2.08, 2.94, 13.4], [-4.16, 1.47, 13.4], [-4.16, 0.0, 15.48], [-2.08, 4.41, 15.48], [-2.08, 2.94, 17.56], [-4.16, 1.47, 17.56], [-4.16, 0.0, 19.64], [-2.08, 4.41, 19.64], [-2.08, 2.94, 21.72], [-4.16, 1.47, 21.72], [-4.16, 5.87, 23.82], [-2.08, 4.39, 23.84], [-2.11, 2.94, 25.98], [-4.17, 1.45, 25.94], [-4.18, 5.58, 27.8], [-2.1, 4.23, 28.19], [-0.0, 5.47, 7.6], [-10.41, 4.23, 6.94], [-10.4, 2.93, 9.16], [-12.48, 1.47, 9.26], [-12.48, 5.87, 11.35], [-10.4, 4.38, 11.29], [-10.41, 2.94, 13.4], [0.0, 1.47, 13.4], [0.0, 0.0, 15.48], [-10.41, 4.41, 15.48], [-10.41, 2.94, 17.56], [0.0, 1.47, 17.56], [0.0, 0.0, 19.64], [-10.41, 4.41, 19.64], [-10.41, 2.94, 21.72], [0.0, 1.47, 21.72], [-0.0, 5.88, 23.81], [-10.41, 4.39, 23.84], [-10.41, 2.97, 26.0], [-0.01, 1.47, 25.92], [-0.02, 5.56, 27.71], [-10.41, 4.24, 28.23], [-8.99, 0.59, 49.01], [-10.55, 2.06, 49.01], [-8.99, 3.54, 49.01], [-10.55, 5.01, 49.01], [-10.55, 2.12, 46.76], [-8.99, 3.6, 46.76], [-10.55, 5.07, 46.76], [-8.99, 0.65, 46.76], [-8.99, 3.66, 44.5], [-10.55, 5.13, 44.5], [-8.99, 0.71, 44.5], [-10.55, 2.18, 44.5], [-10.55, 5.19, 42.24], [-8.99, 0.77, 42.24], [-10.55, 2.25, 42.24], [-8.99, 3.72, 42.24], [-8.99, 0.83, 39.98], [-10.55, 2.31, 39.98], [-8.99, 3.78, 39.98], [-10.55, 5.25, 39.98], [-10.55, 2.37, 37.72], [-8.99, 3.84, 37.72], [-10.55, 5.31, 37.72], [-8.99, 0.89, 37.72], [-8.98, 3.9, 35.46], [-10.55, 5.37, 35.47], [-8.98, 0.96, 35.46], [-10.55, 2.43, 35.48], [-10.54, 5.43, 33.24], [-8.97, 1.02, 33.22], [-10.54, 2.5, 33.23], [-8.98, 3.96, 33.22], [-9.0, 1.09, 31.03], [-10.55, 2.52, 31.06], [-9.02, 4.02, 30.91], [-10.55, 5.51, 31.07], [-12.11, 0.59, 49.01], [-1.18, 2.06, 49.01], [-12.11, 3.54, 49.01], [-1.18, 5.01, 49.01], [-1.18, 2.12, 46.76], [-12.11, 3.6, 46.76], [-1.18, 5.07, 46.76], [-12.11, 0.65, 46.76], [-12.11, 3.66, 44.5], [-1.18, 5.13, 44.5], [-12.11, 0.71, 44.5], [-1.18, 2.18, 44.5], [-1.18, 5.19, 42.24], [-12.11, 0.77, 42.24], [-1.18, 2.25, 42.24], [-12.11, 3.72, 42.24], [-12.11, 0.83, 39.98], [-1.18, 2.31, 39.98], [-12.11, 3.78, 39.98], [-1.18, 5.25, 39.98], [-1.18, 2.37, 37.72], [-12.11, 3.84, 37.72], [-1.18, 5.31, 37.72], [-12.11, 0.89, 37.72], [-12.11, 3.9, 35.47], [-1.19, 5.37, 35.46], [-12.11, 0.96, 35.46], [-1.19, 2.43, 35.47], [-1.19, 5.42, 33.2], [-12.12, 1.02, 33.23], [-1.2, 2.51, 33.19], [-12.11, 3.96, 33.23], [-12.1, 1.09, 31.04], [-1.15, 2.53, 31.02], [-12.09, 4.02, 30.96], [-1.14, 5.51, 31.0], [-2.74, 0.59, 49.01], [-4.3, 2.06, 49.01], [-2.74, 3.54, 49.01], [-4.3, 5.01, 49.01], [-4.3, 2.12, 46.76], [-2.74, 3.6, 46.76], [-4.3, 5.07, 46.76], [-2.74, 0.65, 46.76], [-2.74, 3.66, 44.5], [-4.3, 5.13, 44.5], [-2.74, 0.71, 44.5], [-4.3, 2.18, 44.5], [-4.3, 5.19, 42.24], [-2.74, 0.77, 42.24], [-4.3, 2.25, 42.24], [-2.74, 3.72, 42.24], [-2.74, 0.83, 39.98], [-4.3, 2.31, 39.98], [-2.74, 3.78, 39.98], [-4.3, 5.25, 39.98], [-4.3, 2.37, 37.72], [-2.74, 3.84, 37.72], [-4.3, 5.31, 37.72], [-2.74, 0.89, 37.72], [-2.75, 3.9, 35.46], [-4.31, 5.38, 35.44], [-2.75, 0.96, 35.45], [-4.31, 2.43, 35.46], [-4.31, 5.42, 33.17], [-2.76, 1.02, 33.18], [-4.31, 2.52, 33.14], [-2.76, 3.98, 33.17], [-2.73, 1.11, 30.97], [-4.3, 2.55, 30.95], [-2.71, 4.02, 30.81], [-4.29, 5.54, 30.79], [-5.86, 0.59, 49.01], [-7.43, 2.06, 49.01], [-5.86, 3.54, 49.01], [-7.43, 5.01, 49.01], [-7.43, 2.12, 46.76], [-5.86, 3.6, 46.76], [-7.43, 5.07, 46.76], [-5.86, 0.65, 46.76], [-5.86, 3.66, 44.5], [-7.43, 5.13, 44.5], [-5.86, 0.71, 44.5], [-7.43, 2.18, 44.5], [-7.43, 5.19, 42.24], [-5.86, 0.77, 42.24], [-7.43, 2.25, 42.24], [-5.86, 3.72, 42.24], [-5.86, 0.83, 39.98], [-7.43, 2.31, 39.98], [-5.86, 3.78, 39.98], [-7.43, 5.25, 39.98], [-7.43, 2.37, 37.72], [-5.86, 3.84, 37.72], [-7.43, 5.31, 37.72], [-5.86, 0.89, 37.72], [-5.86, 3.9, 35.46], [-7.42, 5.37, 35.45], [-5.86, 0.96, 35.45], [-7.42, 2.43, 35.46], [-7.42, 5.42, 33.18], [-5.85, 1.02, 33.17], [-7.41, 2.51, 33.17], [-5.86, 3.98, 33.16], [-5.88, 1.11, 30.96], [-7.45, 2.54, 30.99], [-5.89, 4.02, 30.8], [-7.47, 5.52, 30.96]], "largest_force_eV_per_A": 0.065}, "notes_on_the_results": {"warnings": ["In r²SCAN's narrower gaps the two crystals' bands overlap, so charge that passes between them may make the offsets too small."]}, "run_times": ["structure search with the learned potential PET-MAD and D3 (210 atoms): 189 s on 16 vCPUs (Intel Xeon).", "r²SCAN+rVV10 potentials and edges of a bulk crystal in our DFT code, 2 runs (2 to 4 atoms): 5 to 13 s each on 16 vCPUs (AMD EPYC, Intel Xeon).", "HSE06 band edges of a bulk crystal in our DFT code, 2 runs (2 to 4 atoms): 9 to 19 s each on 16 vCPUs (AMD EPYC, Intel Xeon).", "r²SCAN+rVV10 relaxation of a slab in our DFT code (210 atoms): 3,202 s on 60 vCPUs (Intel Xeon).", "r²SCAN+rVV10 single point of a slab in our DFT code (210 atoms): 619 s on 60 vCPUs (Intel Xeon).", "r²SCAN+rVV10 relaxation of a slab in our DFT code, 2 runs (66 to 144 atoms): 98 to 102 s each on 16 vCPUs (AMD EPYC).", "r²SCAN+rVV10 single point of a slab in our DFT code, 2 runs (66 to 144 atoms): 41 to 235 s each on 16 vCPUs (AMD EPYC)."]}